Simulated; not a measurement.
{"formula": "CaLaB5O10", "space_group": "P2_1/c", "property": "orbital make-up of the electronic states", "method": {"name": "r²SCAN, with Löwdin's projections of the states", "program": "our DFT code", "known_error": "In our tests on 61 crystals, our DFT code and VASP agreed within 0.05 eV on a centre and 1 point on a share nine times in ten, but another choice of orbitals often changes a share by 10 to 60% of itself, and typically moves a centre by 0.1 eV, or by 0.3 for an early metal's d and 0.7 for a metal's p."}, "notes": ["Our DFT code projects the states on free atoms' orbitals, made orthogonal by Löwdin's method, and our own script averages over energy, so counts and shares are approximate.", "A shell's centre is the mean energy of the middle 80% of its filled states, over all its element's atoms, and its marks are the means around their 10% and 90% points. Its count includes its share of the bonds, so a formally empty shell has one too.", "What a shell has below the lowest energy that is counted, as in the 2s bands of N, O and F, is left out, so its count can be short.", "Energies are from the valence-band top, and states are counted down to −12 eV. A shell may have gaps between its marks, so its centre is a mean and needn't be a level. Weight in a distant band can pull a mark far out, and the centre too.", "The shares of the highest filled and the lowest empty state are means over any states that are degenerate with them. Those within 0.3 eV can differ, since a flatter band nearby can outweigh that state.", "The rest of the states lies in shells that aren't named, such as most elements' outer s, or in no orbital, as between the atoms. Most metals' empty p shells aren't projected on, so their neighbours' counts and shares take in part of that weight.", "The empty d shell of Ca is projected on for the shares, and not for the counts.", "The d shells of Ca and La are wide enough to take in part of the neighbours' states, so their weight in the filled states can be too high.", "The f shell of La is empty in the free atom, so its count is mixed in from other states, and its weight in the filled states depends much on the projection.", "r²SCAN puts the empty f levels of La too low, so their share of the lowest empty states can be too high.", "The remaining notes are on the crystal's structure and ground state.", "The gap in r²SCAN is typically 20 to 30% too narrow, by our tests."], "values": {"filled_shells": {"La 5d": {"electrons_per_atom": 1.0, "centre_eV": -2.79, "lower_mark_eV": -5.7, "upper_mark_eV": -1.0}, "La 4f": {"electrons_per_atom": 0.2, "centre_eV": -1.89, "lower_mark_eV": -4.9, "upper_mark_eV": -0.5}, "B 2p": {"electrons_per_atom": 1.1, "centre_eV": -5.08, "lower_mark_eV": -7.3, "upper_mark_eV": -2.5}, "O 2p": {"electrons_per_atom": 4.9, "centre_eV": -2.86, "lower_mark_eV": -6.9, "upper_mark_eV": -0.6}}, "shares_within_0.3_eV_of_the_valence_band_top_percent": {"O 2p": 96, "La 5d": 1, "B 2p": 1, "Ca 3d": 1, "the rest": 1}, "shares_within_0.3_eV_of_the_conduction_band_bottom_percent": {"La 4f": 96, "La 5d": 2, "O 2p": 1}, "shares_of_the_highest_filled_state_percent": {"O 2p": 96, "Ca 3d": 1, "the rest": 2}, "shares_of_the_lowest_empty_state_percent": {"La 4f": 95, "La 5d": 2, "Ca 3d": 1, "B 2p": 1, "O 2p": 1, "the rest": 1}}, "structure": {"cell": {"a": 8.818, "b": 7.974, "c": 13.027, "beta": 132.37}, "sites": [["Ca", "4e", 0.007, 0.0891, 0.1201], ["La", "4e", 0.4653, 0.6807, 0.7689], ["B", "4e", 0.0309, 0.6717, 0.094], ["B", "4e", 0.1608, 0.0826, 0.7403], ["B", "4e", 0.2246, 0.5279, 0.9431], ["B", "4e", 0.3518, 0.1031, 0.9965], ["B", "4e", 0.4133, 0.169, 0.3986], ["O", "4e", 0.0513, 0.6409, 0.8619], ["O", "4e", 0.0835, 0.6727, 0.5836], ["O", "4e", 0.1689, 0.1219, 0.483], ["O", "4e", 0.1925, 0.5661, 0.19], ["O", "4e", 0.2093, 0.0337, 0.8679], ["O", "4e", 0.2747, 0.0306, 0.3615], ["O", "4e", 0.2991, 0.221, 0.771], ["O", "4e", 0.365, 0.0497, 0.1015], ["O", "4e", 0.4081, 0.6053, 0.0781], ["O", "4e", 0.475, 0.2323, 0.0174]], "relaxed_in": "r²SCAN", "starting_structure": "a guess, made by putting other elements into another crystal's structure, and relaxing or resizing it with learned potentials"}, "ground_state": {"method": "r²SCAN", "program": "our DFT code", "energy_above_hull_meV_per_atom": 0, "magnetic_order": "none"}, "run_times": {"this_property": ["Our DFT code, r²SCAN single point with density of states, 2 runs (68 atoms, 36 k-points, 294-point k-mesh for the density of states): 2.9 to 3.3 min each on 16 vCPUs (AMD EPYC).", "Of these, the runs added for the analysis of the shells (methods run: r²SCAN) used 53 vCPU-minutes.", "Of these, the runs added for the analysis of the band edges (methods run: r²SCAN) used 46 vCPU-minutes.", "A calculation may also rest on runs that weren't added for it."]}}